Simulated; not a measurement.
{"formula": "NiV2S5", "space_group": "Cmcm", "property": "Bader charges", "method": {"name": "r²SCAN+rVV10, with Bader's analysis of the density", "program": "our DFT code", "known_error": "In our tests on over 100 crystals, our DFT code's and VASP's mean charges of an element differed by 0.01 e in the median, and by about 0.3 e at most, in perchlorates, where our DFT code's match a calculation with all the electrons."}, "notes": ["Sites are numbered by element in the order of the structure's list, and are given only where an element's atoms differ by 0.05 e or more.", "A Bader charge is not an oxidation state: in a salt it's usually smaller, and in an alloy it also counts how the atoms share the space.", "Our own script averages the atoms' charges, and gives any maximum of the density on a bond between two like atoms of a non-metal or metalloid to those atoms.", "Electrons between the atoms, as in an electride, count as an atom's unless the density has a maximum there."], "caution": "The crystal's structure or ground state is in some doubt; see the notes after the results.", "structure": {"cell": {"a": 3.205, "b": 12.028, "c": 14.551}, "sites": [["Ni", "4c", 0, 0.191, 0.25], ["V", "8f", 0, 0.2811, 0.607], ["S", "4c", 0, 0.8137, 0.25], ["S", "8f", 0, 0.0824, 0.1327], ["S", "8f", 0, 0.3467, 0.0498]], "relaxed_in": "r²SCAN+rVV10", "starting_structure": "a guess, made by putting other elements into another crystal's structure, and relaxing or resizing it with learned potentials"}, "values": {"mean_charges_e": {"Ni": 0.34, "V": 1.57, "S": -0.7}, "charges_of_unlike_sites_e": {"S1": -0.69, "S2": -0.65, "S3": -0.75}, "mean_basin_volumes_Å3": {"Ni": 10.6, "V": 8.4, "S": 22.5}}, "ground_state": {"method": "r²SCAN+rVV10", "program": "our DFT code", "energy_above_hull_meV_per_atom": 103, "magnetic_order": "antiferromagnetic"}, "notes_on_the_results": {"notes": ["The remaining notes are on the crystal's structure and ground state.", "DFT often gives a metal weak moments that the real one lacks, so this one's may not be real.", "The ground state's bands, in r²SCAN+rVV10, touch or overlap only slightly, and that functional can close a real gap."]}, "run_times": {"this_property": ["Our DFT code, r²SCAN+rVV10 single point with Bader charges (16 atoms, 300 k-points, spin-polarised): 2.2 min on 16 vCPUs (AMD EPYC)."]}}